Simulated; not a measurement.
{"series": "Adsorption of the disubstituted silanes, SiH2X2, on Si(100)-(2×1), with one OH and one H on each dimer, and every OH on the same side of the row", "what_changes": "the group X", "about": "These values are gathered from the members' own records, and the series may have further members that aren't given here. A pair of members is compared in the methods that have both. The methods disagree on it if two put it in opposite orders, each by more than any stated margin, and it's otherwise too close to tell if one is within that margin. Signs are counted likewise. A percentage is null where the mean size is within the margin. Agreement between methods doesn't show that they're right.", "quantities": [{"quantity": "adsorption energy, in eV", "methods_and_checks": ["Plane-wave PAW DFT, with one adsorbate in a periodic slab's cell. A learned potential proposed the poses, r²SCAN+rVV10 relaxed the best, and the other functionals took its lowest structure, which they relaxed again on metals and left as it was elsewhere, so another form may be lower in them. Each value is for the lowest structure found in which the adsorbate stays whole, counted from the clean slab and the free adsorbate, and is negative for binding. A member that reacted in every start, or in effect in its lowest structure, is missing. Reactions weren't searched for and no barrier was calculated, so a member with no remark on a lower product may be only metastable too. Members can also differ in their cell, as each one's coverage shows, and unlike surfaces in their slab's thickness and in how fully they're ended."], "members": [{"member": "SiH2Cl2", "note": "0.8 per nm²; hydrogen-bonded; counted from a metastable form of the clean slab; its class is unchecked against measurements", "r²SCAN+rVV10": -0.46, "rev-vdW-DF2": -0.45, "RPBE-D3": -0.41, "HSE06-D3": -0.56, "ωB97M-V": -0.52}, {"member": "SiH2I2", "note": "0.8 per nm²; hydrogen-bonded; counted from a metastable form of the clean slab; its class is unchecked against measurements", "r²SCAN+rVV10": -0.51, "rev-vdW-DF2": -0.5, "RPBE-D3": -0.48, "HSE06-D3": -0.69, "ωB97M-V": -0.59}, {"member": "SiH2(NMe2)2", "note": "0.8 per nm²; hydrogen-bonded; counted from a metastable form of the clean slab; its class is unchecked against measurements", "r²SCAN+rVV10": -0.89, "rev-vdW-DF2": -0.84, "RPBE-D3": -0.81, "HSE06-D3": -0.88, "ωB97M-V": -0.88}, {"member": "SiH2(NEt2)2", "note": "0.4 per nm²; hydrogen-bonded; counted from a metastable form of the clean slab; its class is unchecked against measurements", "r²SCAN+rVV10": -0.8, "rev-vdW-DF2": -0.75, "RPBE-D3": -0.74, "HSE06-D3": -0.82, "ωB97M-V": -0.84}, {"member": "SiH2(NHtBu)2", "note": "0.4 per nm²; hydrogen-bonded; counted from a metastable form of the clean slab; its class is unchecked against measurements", "r²SCAN+rVV10": -0.98, "rev-vdW-DF2": -0.95, "RPBE-D3": -0.94, "HSE06-D3": -1.03, "ωB97M-V": -0.96}], "agreement": {"margin": 0.05, "all methods": {"on_each_member's_sign": {"agree": 5, "disagree": 0}, "on_each_pair's_order": {"agree": 8, "disagree": 0, "too_close_to_tell": 2}}, "rev-vdW-DF2 against r²SCAN+rVV10": {"on_each_member's_sign": {"agree": 5, "disagree": 0}, "on_each_pair's_order": {"agree": 9, "disagree": 0, "too_close_to_tell": 1}, "mean_difference": 0.03, "mean_absolute_difference_as_percent_of_the_mean_size": 4.1, "mean_absolute_difference_in_changes_between_members_as_percent_of_their_mean_size": 8.5}, "RPBE-D3 against r²SCAN+rVV10": {"on_each_member's_sign": {"agree": 5, "disagree": 0}, "on_each_pair's_order": {"agree": 9, "disagree": 0, "too_close_to_tell": 1}, "mean_difference": 0.052, "mean_absolute_difference_as_percent_of_the_mean_size": 7.1, "mean_absolute_difference_in_changes_between_members_as_percent_of_their_mean_size": 8.5}, "HSE06-D3 against r²SCAN+rVV10": {"on_each_member's_sign": {"agree": 5, "disagree": 0}, "on_each_pair's_order": {"agree": 9, "disagree": 0, "too_close_to_tell": 1}, "mean_difference": -0.068, "mean_absolute_difference_as_percent_of_the_mean_size": 9.9, "mean_absolute_difference_in_changes_between_members_as_percent_of_their_mean_size": 32.4}, "ωB97M-V against r²SCAN+rVV10": {"on_each_member's_sign": {"agree": 5, "disagree": 0}, "on_each_pair's_order": {"agree": 8, "disagree": 0, "too_close_to_tell": 2}, "mean_difference": -0.03, "mean_absolute_difference_as_percent_of_the_mean_size": 5.8, "mean_absolute_difference_in_changes_between_members_as_percent_of_their_mean_size": 19.0}}}]}